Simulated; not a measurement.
{"formula": "ZrPt5Si", "space_group": "P4/mmm", "property": "Bader charges", "method": {"name": "r²SCAN, with Bader's analysis of the density", "program": "our DFT code", "known_error": "In our tests on over 100 crystals, our DFT code's and VASP's mean charges of an element differed by 0.01 e in the median, and by about 0.3 e at most, in perchlorates, where our DFT code's match a calculation with all the electrons."}, "notes": ["Sites are numbered by element in the order of the structure's list, and are given only where an element's atoms differ by 0.05 e or more.", "A Bader charge is not an oxidation state: in a salt it's usually smaller, and in an alloy it also counts how the atoms share the space.", "Our own script averages the atoms' charges, and gives any maximum of the density on a bond between two like atoms of a non-metal or metalloid to those atoms.", "Electrons between the atoms, as in an electride, count as an atom's unless the density has a maximum there.", "The values leave out spin–orbit coupling."], "structure": {"cell": {"a": 4.004, "c": 6.945}, "sites": [["Zr", "1a", 0, 0, 0], ["Pt", "1c", 0.5, 0.5, 0], ["Pt", "4i", 0, 0.5, 0.2909], ["Si", "1d", 0.5, 0.5, 0.5]], "relaxed_in": "r²SCAN", "starting_structure": "a guess, made by putting other elements into another crystal's structure, and relaxing or resizing it with learned potentials"}, "values": {"mean_charges_e": {"Zr": 1.98, "Pt": -0.69, "Si": 1.47}, "charges_of_unlike_sites_e": {"Pt1": -0.65, "Pt2": -0.7}, "mean_basin_volumes_Å3": {"Zr": 11.3, "Pt": 18.4, "Si": 8.0}}, "ground_state": {"method": "r²SCAN", "program": "our DFT code", "energy_above_hull_meV_per_atom": 0, "magnetic_order": "none"}, "run_times": {"this_property": ["Our DFT code, r²SCAN single point with Bader charges (7 atoms, 720 k-points): 20 s on 4 vCPUs (AMD EPYC)."]}}